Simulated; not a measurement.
{"formula": "Ba3Lu2IrO9", "space_group": "P-3m1", "property": "Bader charges", "method": {"name": "r²SCAN, with Bader's analysis of the density", "program": "our DFT code", "known_error": "In our tests on over 100 crystals, our DFT code's and VASP's mean charges of an element differed by 0.01 e in the median, and by about 0.3 e at most, in perchlorates, where our DFT code's match a calculation with all the electrons."}, "notes": ["Sites are numbered by element in the order of the structure's list, and are given only where an element's atoms differ by 0.05 e or more.", "A Bader charge is not an oxidation state: in a salt it's usually smaller, and in an alloy it also counts how the atoms share the space.", "Our own script averages the atoms' charges, and gives any maximum of the density on a bond between two like atoms of a non-metal or metalloid to those atoms.", "The values leave out spin–orbit coupling.", "The remaining notes are on the crystal's structure and ground state.", "With spin–orbit coupling a gap in r²SCAN is usually too narrow, so it needn't be nearer the real one than the gap without.", "The magnetic orders were compared without spin–orbit coupling, which is strong on Ir, and can change which is lowest.", "r²SCAN can choose the wrong magnetic order, or give one to a crystal that really has none."], "caution": "The crystal's structure or ground state is in some doubt; see the notes after the results.", "structure": {"cell": {"a": 5.952, "c": 7.264}, "sites": [["Ba", "1a", 0, 0, 0], ["Ba", "2d", "1/3", "2/3", 0.3217], ["Lu", "2d", "1/3", "2/3", 0.8326], ["Ir", "1b", 0, 0, 0.5], ["O", "3e", 0.5, 0, 0], ["O", "6i", 0.1545, 0.8455, 0.6517]], "relaxed_in": "r²SCAN", "starting_structure": "a guess, made by putting other elements into another crystal's structure, and relaxing or resizing it with learned potentials"}, "values": {"mean_charges_e": {"Ba": 1.59, "Lu": 2.16, "Ir": 2.27, "O": -1.26}, "charges_of_unlike_sites_e": {"O1": -1.42, "O2": -1.18}, "mean_basin_volumes_Å3": {"Ba": 22.8, "Lu": 11.3, "Ir": 10.4, "O": 13.5}}, "ground_state": {"method": "r²SCAN", "program": "our DFT code", "energy_above_hull_meV_per_atom": 0, "magnetic_order": "antiferromagnetic"}, "notes_on_the_results": {"notes": ["The remaining notes are on the crystal's structure and ground state.", "The ground state's band edges weren't searched for again with spin–orbit coupling, so its gap with that may be too wide.", "Without a U, the gap in r²SCAN of a compound with moments on an open d shell can be several times too narrow."]}, "run_times": {"this_property": ["Our DFT code, r²SCAN single point with Bader charges (30 atoms, 90 k-points, spin-polarised): 1.9 min on 16 vCPUs (Intel Xeon)."]}}